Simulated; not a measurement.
{"material": "P6₃/mmc Zr(10-10) on P3₁21 Se(10-10)", "family": "metals on semiconductors and insulators", "design": {"substrate": "Se", "film": "Zr", "fit": 1}, "method": "One abrupt interface between two stoichiometric slabs in vacuum, at 0 K, with the film strained to the substrate. Indices are on the axes of each space group's standard setting. Each crystal was relaxed beforehand in r²SCAN+rVV10 in VASP. The learned potential PET-MAD ranked its faces and endings, and with D3 chose the arrangement, and but for magnetic metals and some other magnets set the film's thinning and inner displacements and each slab's far face, which DFT holds as they are. r²SCAN+rVV10 in our DFT code (PAW, 480 eV, dipole correction) relaxed up to 6 Å on each side of the interface, and the same atoms of each slab alone, for up to three pairs of endings. The values are those of the pair with the highest work of separation less the cost of its two cuts, which is the potential's less what the bare slabs gain in DFT. Band edges are those of the unstrained bulk crystals in HSE06, plus any spin–orbit shift from r²SCAN in VASP, lined up by the atoms' potentials in each slab's middle, and followed to the interface along any field there.", "check_against_measurements": {"summary": "The barriers were compared with published measurements on 249 pairs, whatever face was measured and with a pair's two barriers related by its measured gap, and were 0.45 eV off for electrons and 0.53 for holes (root mean square), with the largest misses on wide gaps. Their differences between two substrates under one metal beat predicting none, though for electrons only narrowly without the gaps of over 5 eV, but those between two metals on one substrate didn't: they were 0.44 eV off against 0.38, though 70% of those measured at 0.2 eV or more had the right sign. The works were compared with those of 62 pairs, mostly from liquid drops on ceramics or glass and then raised by 28% (the median by which the solid metals' calculated surface energies exceed their liquids' measured surface tensions), and were 0.76 J/m² too high on average, most of all on nitrides, SiC and diamond, and their differences were worse than predicting none (1.04 against 0.54 J/m²). The dipole is unchecked. Where two metals' barriers were calculated to differ by 0.65 eV or more, the measured difference was typically a third of that, so a ranking of metals is the calculation's, and may not hold in real contacts. The 25 electron barriers that were calculated at 0.6 eV or less, with 1.5 eV or more for holes, were 0.5 eV too low on average. About a fifth of the library was added after this comparison: most of its magnets, ordered alloys and semimetals, every crystal of over 24 atoms, and those with Pr, Nd or a noble gas. Eleven electron barriers with those metals, seven of them Cr's, were then 0.77 eV off, or 0.43 without Cr on BN, which was 2.2 eV too low. Three more were stopped unfinished.", "properties": {"electron barrier": {"bar": "missed, with an error in a change of substrate of 0.63 eV, against a bar of 0.40 and 1.31 for predicting no change", "least_change_taken_as_resolved": "0.65 eV"}, "hole barrier": {"bar": "missed, with an error in a change of substrate of 0.80 eV, against a bar of 0.40 and 1.71 for predicting no change", "least_change_taken_as_resolved": "0.8 eV"}}, "failed": {"a barrier's change between two metals on one substrate": "an error of 0.44 eV, against a bar of 0.40 and 0.38 for predicting no change", "work of separation": "an error in a change of 1.04 J/m², against a bar of 0.45 and 0.54 for predicting no change"}}, "known_limit": "Against measurements of liquid metals on crystals with a gap, this method's works of separation did worse than predicting no change. They are those of ideal, clean faces, and can be many times the measured ones, above all on diamond, SiC and nitrides.", "warnings": ["Nothing tests how far the two crystals would react in time, or whether this interface could be grown. Other faces, endings or oxygen contents can give very different values."], "caution": "Some of these results are doubtful; see the notes after them.", "substrate": {"formula": "Se", "space_group": "P3_121", "lattice_lengths_A": [4.312, 4.312, 5.031], "face": "(10-10)", "cells_in_the_ending": 1, "outer_planes_before_relaxing": "Se, Se at 0.9 Å, Se at 1.7 Å", "hse06_gap_eV": 1.57, "r2scan_rvv10_gap_without_spin_orbit_coupling_eV": 1.09, "spin_orbit_coupling_included": true, "bare_ionisation_energy_eV": 5.42, "bare_electron_affinity_eV": 3.85}, "film": {"formula": "Zr", "space_group": "P6_3/mmc", "lattice_lengths_A": [3.236, 3.236, 5.14], "face": "(10-10)", "cells_in_the_ending": 1, "outer_planes_before_relaxing": "Zr, Zr at 0.9 Å, Zr at 2.8 Å", "note": "The lattice lengths are the unstrained crystal's, and the bare levels the strained film's.", "bare_work_function_eV": 3.8}, "fit": "4 cells of Zr(10-10) on 3 of Se(10-10), with [0001] along [0001], in 65.1 Å² and 94 atoms; the film is strained by −0.1% and −2.1% in the plane and +0.9% along its normal", "values": {"electron_barrier_eV": 1.39, "hole_barrier_eV": 0.18, "work_of_separation_J_per_m2": 5.38, "shortest_distance_across_A": 2.47, "interface_dipole_eV": -1.44}, "standard_errors": {"electron_barrier_eV": 0.2, "hole_barrier_eV": 0.2, "interface_dipole_eV": 0.2}, "definitions": {"electron_barrier_eV": "The substrate's conduction edge less the Fermi level.", "hole_barrier_eV": "The Fermi level less the substrate's valence edge.", "work_of_separation_J_per_m2": "The energy to part the interface into two relaxed slabs, with the film still strained.", "shortest_distance_across_A": "The shortest distance between an atom of the substrate and one of the film.", "interface_dipole_eV": "How far joining raises the film's levels against the substrate's, from where a common vacuum level puts them.", "standard_errors": "Rough allowances for tied endings, a field in a slab, charge in r²SCAN's bands or a semimetal's gap on the k-mesh. They aren't statistical, and leave out the method's own error."}, "search": ["the learned potential PET-MAD, with D3's dispersion, relaxed 32 placings, and has a work of separation of 5.40 J/m² for this one", "Se ends, before relaxing and in one cell of its face, in Se, Se at 0.9 Å, Se at 1.7 Å", "Zr ends, before relaxing and in one cell of its face, in Zr, Zr at 0.9 Å, Zr at 2.8 Å"], "other_endings": [], "bonding": "shortest distance across 2.47 Å (Zr–Se, the film's atom first); contacts within 1.17 times their covalent radii and 0.7 Å of both atoms' shortest: Zr–Se 47.6 per nm² at 2.47–3.12 Å", "structure": {"cell_A": [[0.0, 5.031, 0.0], [-12.936, 0.0, 0.0], [0.0, 0.0, 50.4]], "symbols": "Se Se Se Se Se Se Se Se Se Se Se Se Se Se Se Se Se Se Se Se Se Se Se Se Se Se Se Se Se Se Se Se Se Se Se Se Se Se Se Se Se Se Se Se Se Se Se Se Se Se Se Se Se Se Zr Zr Zr Zr Zr Zr Zr Zr Zr Zr Zr Zr Zr Zr Zr Zr Zr Zr Zr Zr Zr Zr Zr Zr Zr Zr Zr Zr Zr Zr Zr Zr Zr Zr Zr Zr Zr Zr Zr Zr", "substrate_atoms": 54, "positions_from_the_learned_potential_A": [[-6.02, 4.93, 7.69], [-7.44, 1.6, 8.47], [-6.0, 3.26, 9.38], [-8.17, 5.02, 11.57], [-5.29, 1.68, 12.41], [-8.13, 3.35, 13.26], [-5.98, 0.0, 15.3], [-7.45, 1.68, 16.15], [-5.98, 3.35, 17.0], [-8.13, 0.0, 19.03], [-5.29, 1.68, 19.88], [-8.13, 3.35, 20.73], [-5.98, 0.0, 22.76], [-7.42, 1.69, 23.59], [-6.04, 3.38, 24.47], [-6.98, 0.66, 27.32], [-4.93, 2.21, 29.54], [-8.11, 3.55, 30.25], [-1.71, 4.93, 7.69], [-3.13, 1.6, 8.47], [-1.69, 3.26, 9.38], [-3.86, 5.02, 11.57], [-0.98, 1.68, 12.41], [-3.82, 3.35, 13.26], [-1.66, 0.0, 15.3], [-3.14, 1.68, 16.15], [-1.66, 3.35, 17.0], [-3.82, 0.0, 19.03], [-0.98, 1.68, 19.88], [-3.82, 3.35, 20.73], [-1.66, 0.0, 22.76], [-3.08, 1.68, 23.72], [-1.67, 3.39, 24.51], [-4.16, 4.67, 27.63], [-0.56, 0.75, 27.43], [-1.73, 3.62, 30.11], [-10.33, 4.93, 7.69], [-11.75, 1.6, 8.47], [-10.32, 3.26, 9.38], [-12.48, 5.02, 11.57], [-9.61, 1.68, 12.41], [-12.44, 3.35, 13.26], [-10.29, 0.0, 15.3], [-11.76, 1.68, 16.15], [-10.29, 3.35, 17.0], [-12.44, 0.0, 19.03], [-9.61, 1.68, 19.88], [-12.44, 3.35, 20.73], [-10.29, 0.0, 22.76], [-11.8, 1.65, 23.64], [-10.39, 3.36, 24.43], [-10.31, 4.33, 27.73], [-9.26, 1.22, 26.73], [-11.28, 2.24, 29.56], [-4.96, 2.26, 42.71], [-3.34, 4.77, 41.77], [-3.33, 2.26, 39.97], [-1.71, 4.77, 39.02], [-4.94, 2.26, 37.18], [-3.32, 4.77, 36.21], [-3.31, 2.24, 34.5], [-1.73, 4.82, 32.76], [-3.48, 2.29, 31.76], [-2.47, 0.93, 29.02], [-8.19, 2.26, 42.71], [-6.57, 4.77, 41.77], [-6.57, 2.26, 39.97], [-4.95, 4.77, 39.02], [-8.17, 2.26, 37.18], [-6.56, 4.77, 36.21], [-6.6, 2.26, 34.54], [-4.95, 4.73, 33.28], [-6.55, 2.11, 31.79], [-5.71, 4.74, 29.94], [-11.42, 2.26, 42.71], [-9.81, 4.77, 41.77], [-9.8, 2.26, 39.97], [-8.18, 4.77, 39.02], [-11.41, 2.26, 37.18], [-9.79, 4.77, 36.21], [-9.8, 2.25, 34.54], [-8.18, 4.8, 32.89], [-9.93, 2.32, 31.86], [-8.82, 0.89, 29.35], [-1.72, 2.26, 42.71], [-0.1, 4.77, 41.77], [-0.1, 2.26, 39.97], [-11.42, 4.77, 39.02], [-1.71, 2.26, 37.18], [-0.09, 4.77, 36.21], [-0.14, 2.26, 34.46], [-11.44, 4.76, 33.24], [-0.11, 2.18, 31.65], [-12.25, 4.82, 29.59]], "relaxed_positions_A": [[-6.02, 4.93, 7.69], [-7.44, 1.6, 8.47], [-6.0, 3.26, 9.38], [-8.17, 5.02, 11.57], [-5.29, 1.68, 12.41], [-8.13, 3.35, 13.26], [-5.98, 0.0, 15.3], [-7.45, 1.68, 16.15], [-5.98, 3.35, 17.0], [-8.13, 0.0, 19.03], [-5.29, 1.68, 19.88], [-8.13, 3.35, 20.73], [-5.98, 0.0, 22.76], [-7.44, 1.67, 23.66], [-6.03, 3.37, 24.48], [-6.81, 0.42, 27.52], [-4.81, 2.1, 29.59], [-8.14, 3.53, 30.2], [-1.71, 4.93, 7.69], [-3.13, 1.6, 8.47], [-1.69, 3.26, 9.38], [-3.86, 5.02, 11.57], [-0.98, 1.68, 12.41], [-3.82, 3.35, 13.26], [-1.66, 0.0, 15.3], [-3.14, 1.68, 16.15], [-1.66, 3.35, 17.0], [-3.82, 0.0, 19.03], [-0.98, 1.68, 19.88], [-3.82, 3.35, 20.73], [-1.66, 0.0, 22.76], [-3.09, 1.69, 23.7], [-1.64, 3.39, 24.49], [-3.75, 4.35, 27.66], [-0.46, 0.83, 27.5], [-1.7, 3.64, 30.3], [-10.33, 4.93, 7.69], [-11.75, 1.6, 8.47], [-10.32, 3.26, 9.38], [-12.48, 5.02, 11.57], [-9.61, 1.68, 12.41], [-12.44, 3.35, 13.26], [-10.29, 0.0, 15.3], [-11.76, 1.68, 16.15], [-10.29, 3.35, 17.0], [-12.44, 0.0, 19.03], [-9.61, 1.68, 19.88], [-12.44, 3.35, 20.73], [-10.29, 0.0, 22.76], [-11.84, 1.65, 23.55], [-10.4, 3.36, 24.39], [-10.39, 4.47, 27.6], [-9.95, 1.63, 26.81], [-11.31, 2.18, 29.69], [-4.9, 2.21, 42.81], [-3.28, 4.72, 41.87], [-3.28, 2.21, 40.07], [-1.66, 4.72, 39.12], [-4.88, 2.2, 37.28], [-3.27, 4.72, 36.31], [-3.25, 2.2, 34.59], [-1.71, 4.74, 32.9], [-3.49, 2.23, 31.86], [-2.38, 0.87, 29.05], [-8.13, 2.21, 42.81], [-6.51, 4.72, 41.87], [-6.51, 2.21, 40.07], [-4.89, 4.72, 39.12], [-8.12, 2.2, 37.28], [-6.5, 4.72, 36.31], [-6.54, 2.23, 34.55], [-4.94, 4.72, 33.36], [-6.57, 1.99, 31.71], [-5.63, 4.63, 29.67], [-11.37, 2.21, 42.81], [-9.75, 4.72, 41.87], [-9.74, 2.21, 40.07], [-8.12, 4.72, 39.12], [-11.35, 2.2, 37.28], [-9.73, 4.72, 36.31], [-9.7, 2.2, 34.6], [-8.16, 4.71, 32.81], [-9.92, 2.22, 31.87], [-8.73, 0.91, 29.05], [-1.66, 2.21, 42.81], [-0.05, 4.72, 41.87], [-0.04, 2.21, 40.07], [-11.36, 4.72, 39.12], [-1.65, 2.2, 37.28], [-0.03, 4.72, 36.31], [-0.06, 2.23, 34.55], [-11.39, 4.74, 33.39], [-0.15, 2.06, 31.71], [-12.23, 4.71, 29.6]], "largest_force_eV_per_A": 0.052}, "notes_on_the_results": {"warnings": ["The Fermi level has reached r²SCAN's own valence band, whose carriers hold it back, so the barriers are less sure. The edges are read just behind the relaxed atoms.", "The joined cell has rearranged, moving an atom of Se in Se by 3.0 Å and an atom of Zr in Zr by 2.3 Å, and another search could end elsewhere.", "The crystals have begun to react or mix, and the values include that. These atoms have lost at least half of their shortest bonds to their own crystal, and are bonded to the other: 7 Se of Se (from Se to Zr).", "In the joined cell, through much of the slab of Zr, some distances between neighbours have changed by about 0.5 Å beyond any strain, so it may no longer have the structure that is named."]}, "run_times": ["structure search with the learned potential PET-MAD and D3 (94 atoms): 258 s on 16 vCPUs (AMD EPYC).", "r²SCAN+rVV10 potentials and edges of a bulk crystal in our DFT code (3 atoms): 14 s on 16 vCPUs (Intel Xeon).", "HSE06 band edges of a bulk crystal in our DFT code (3 atoms): 12 s on 16 vCPUs (AMD EPYC).", "r²SCAN+rVV10 relaxation of a slab in our DFT code, 3 runs (40 to 94 atoms): 36 to 575 s each on 16 vCPUs (AMD EPYC).", "r²SCAN+rVV10 single point of a slab in our DFT code, 3 runs (40 to 94 atoms): 19 to 268 s each on 16 vCPUs (AMD EPYC)."]}